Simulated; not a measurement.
{"material": "R-3m RbDyO₂(0001) on P6₃/mmc AgCoO₂(0001)", "family": "junctions of semiconductors and insulators", "design": {"substrate": "AgCoO2", "film": "RbDyO2", "fit": 1}, "method": "One abrupt interface between two stoichiometric slabs in vacuum, at 0 K, with the film strained to the substrate. Indices are on the axes of each space group's standard setting. Each crystal was relaxed beforehand in r²SCAN+rVV10 in VASP. The learned potential PET-MAD ranked its faces and endings, and with D3 chose the arrangement, and but for magnetic metals and some other magnets set the film's thinning and inner displacements and each slab's far face, which DFT holds as they are. r²SCAN+rVV10 in our DFT code (PAW, 480 eV, dipole correction) relaxed up to 6 Å on each side of the interface, and the same atoms of each slab alone, for up to three pairs of endings. The values are those of the pair with the highest work of separation less the cost of its two cuts, which is the potential's less what the bare slabs gain in DFT. Band edges are those of the unstrained bulk crystals in HSE06, plus any spin–orbit shift from r²SCAN in VASP, lined up by the atoms' potentials in each slab's middle, and followed to the interface along any field there.", "check_against_measurements": {"summary": "The valence offsets were compared with published measurements on 103 pairs, whatever face was measured, and the conduction offsets on 40, many of them derived from measured gaps. They were 0.91 and 0.93 eV off (root mean square). Half of the valence offsets were within 0.38 eV, but 19 missed by over 1 eV, and the worst by 3.9 eV. Sorted afterwards, those with a face that is said to be made neutral by a partly filled plane, or with a warning of a field, did no better than predicting no change, and those with a gap of over 6 eV were about 1.2 eV off. The work and the dipole are unchecked. About a fifth of the library was added after this comparison: most of its magnets, ordered alloys and semimetals, every crystal of over 24 atoms, and those with Pr, Nd or a noble gas.", "properties": {"valence offset": {"bar": "missed, with a mean error in a change of 0.92 eV, against a bar of 0.35 and 1.76 for predicting no change", "least_change_taken_as_resolved": "0.95 eV"}, "conduction offset": {"bar": "missed, with a mean error in a change of 0.70 eV, against a bar of 0.35 and 1.42 for predicting no change", "least_change_taken_as_resolved": "0.95 eV"}}}, "known_limit": "Where our DFT code holds a lanthanide's 4f shell in the core, it uses pslibrary's PAW files with an added f projector. That projector was set by agreement with VASP, so a repeat in VASP isn't wholly independent.", "warnings": ["The 4f electrons of Dy are held in the core, as for a trivalent atom, by pslibrary's PAW files with an added f projector that was set by agreement with VASP.", "Nothing tests how far the two crystals would react in time, or whether this interface could be grown. Other faces, endings or oxygen contents can give very different values."], "caution": "Some of these results are doubtful; see the notes after them.", "substrate": {"formula": "AgCoO2", "space_group": "P6_3/mmc", "lattice_lengths_A": [2.853, 2.853, 12.242], "face": "(0001)", "cells_in_the_ending": 2, "outer_planes_before_relaxing": "Ag, O₂ at 2.1 Å", "on_the_relaxed_bare_face": "each element's outermost atom lies at a depth of 0.0 Å for Ag, 1.8 Å for O and 2.7 Å for Co", "hse06_gap_eV": 2.8, "r2scan_rvv10_gap_without_spin_orbit_coupling_eV": 1.12, "spin_orbit_coupling_included": true, "bare_ionisation_energy_eV": 5.84, "bare_electron_affinity_eV": 3.04}, "film": {"formula": "RbDyO2", "space_group": "R-3m", "lattice_lengths_A": [3.466, 3.466, 19.428], "face": "(0001)", "cells_in_the_ending": 2, "outer_planes_before_relaxing": "Rb, O₂ at 2.1 Å", "on_the_relaxed_bare_face": "each element's outermost atom lies at a depth of 0.0 Å for Rb, 1.8 Å for O and 3.0 Å for Dy", "note": "The lattice lengths are the unstrained crystal's, and the bare levels the strained film's.", "hse06_gap_eV": 5.04, "r2scan_rvv10_gap_without_spin_orbit_coupling_eV": 4.04, "spin_orbit_coupling_included": true, "bare_ionisation_energy_eV": 1.85, "bare_electron_affinity_eV": -3.19}, "fit": "6 cells of RbDyO₂(0001) on 8 of AgCoO₂(0001), with [1-100] along [1-210], in 56.4 Å² and 200 atoms; the film is strained by −5.0% and −5.0% in the plane and +2.4% along its normal", "values": {"valence_offset_eV": -1.63, "conduction_offset_eV": 0.61, "work_of_separation_J_per_m2": 1.6, "shortest_distance_across_A": 2.2, "interface_dipole_eV": -5.62, "alignment": "straddling (type I), with the lower conduction edge in AgCoO₂ and the higher valence edge in AgCoO₂"}, "standard_errors": {"valence_offset_eV": 0.15, "conduction_offset_eV": 0.15, "interface_dipole_eV": 0.15}, "definitions": {"valence_offset_eV": "The film's valence edge less the substrate's.", "conduction_offset_eV": "The film's conduction edge less the substrate's.", "work_of_separation_J_per_m2": "The energy to part the interface into two relaxed slabs, with the film still strained.", "shortest_distance_across_A": "The shortest distance between an atom of the substrate and one of the film.", "interface_dipole_eV": "How far joining raises the film's levels against the substrate's, from where a common vacuum level puts them.", "standard_errors": "Rough allowances for tied endings, a field in a slab, charge in r²SCAN's bands or a semimetal's gap on the k-mesh. They aren't statistical, and leave out the method's own error."}, "search": ["the learned potential PET-MAD, with D3's dispersion, relaxed 32 placings, and has a work of separation of 1.32 J/m² for this one", "AgCoO₂(0001) is made neutral by a partly filled outer plane, and ends, before relaxing and in 2 cells of its face, in Ag, O₂ at 2.1 Å", "RbDyO₂(0001) is made neutral by a partly filled outer plane, and ends, before relaxing and in 2 cells of its face, in Rb, O₂ at 2.1 Å", "the potential has no spin, and was given Y in place of Dy"], "other_endings": [], "bonding": "shortest distance across 2.20 Å (O–Ag, the film's atom first); contacts within 1.17 times their covalent radii and 0.7 Å of both atoms' shortest: O–Ag 7.1 per nm² at 2.20–2.45 Å, Rb–O 16.0 per nm² at 2.56–3.09 Å, Rb–Ag 12.4 per nm² at 2.78–3.08 Å, Rb–Co 1.8 per nm² at 3.07 Å", "structure": {"cell_A": [[2.853, 4.941, 0.0], [-8.559, 4.941, 0.0], [0.0, 0.0, 57.6]], "symbols": "Ag O O Co Co O O Ag Ag O O Co Co O O Ag Ag O O Co Co O O Ag Ag O O Co Co O O Ag Ag O O Co Co O O Ag Ag O O Co Co O O Ag Ag O O Co Co O O Ag Ag O O Co Co O O Ag Ag O O Co Co O O Ag Ag O O Co Co O O Ag Ag O O Co Co O O Ag Ag O O Co Co O O Ag Ag O O Co Co O O Ag Ag O O Co Co O O Ag Ag O O Co Co O O Ag Ag O O Co Co O O Ag Rb O O Dy Dy O O Rb Rb O O Dy Dy O O Rb Rb O O Dy Dy O O Rb Rb O O Dy Dy O O Rb Rb O O Dy Dy O O Rb Rb O O Dy Dy O O Rb Rb O O Dy Dy O O Rb Rb O O Dy Dy O O Rb Rb O O Dy Dy O O Rb", "substrate_atoms": 128, "positions_from_the_learned_potential_A": [[-7.12, 5.61, 7.0], [-7.13, 4.15, 8.73], [-5.71, 6.56, 8.68], [-5.71, 4.94, 9.68], [-4.28, 7.42, 9.63], [-4.28, 5.78, 10.6], [-5.71, 8.22, 10.59], [-4.28, 5.76, 12.7], [-5.71, 8.24, 12.7], [-4.28, 5.76, 14.8], [-5.71, 8.24, 14.8], [-5.71, 4.94, 15.76], [-4.28, 7.41, 15.76], [-4.28, 9.06, 16.72], [-5.71, 6.59, 16.72], [-4.28, 9.06, 18.82], [-5.71, 6.59, 18.82], [-4.28, 9.06, 20.92], [-5.71, 6.59, 20.92], [-5.71, 4.94, 21.88], [-4.28, 7.41, 21.88], [-4.28, 5.76, 22.84], [-5.71, 8.24, 22.84], [-4.28, 5.76, 24.94], [-5.71, 8.24, 24.94], [-4.28, 5.78, 27.07], [-5.69, 8.23, 27.05], [-5.71, 4.95, 28.01], [-4.28, 7.42, 28.02], [-7.14, 4.13, 29.02], [-5.73, 6.61, 28.93], [-4.45, 9.14, 31.31], [-4.27, 5.61, 7.0], [-4.28, 4.15, 8.73], [-2.85, 6.56, 8.68], [-2.85, 4.94, 9.68], [-4.28, 2.48, 9.63], [-1.43, 5.78, 10.6], [-2.85, 8.22, 10.59], [-1.43, 5.76, 12.7], [-5.71, 3.29, 12.7], [-1.43, 5.76, 14.8], [-5.71, 3.29, 14.8], [-2.85, 4.94, 15.76], [-1.43, 7.41, 15.76], [-4.28, 4.12, 16.72], [-2.85, 6.59, 16.72], [-4.28, 4.12, 18.82], [-2.85, 6.59, 18.82], [-4.28, 4.12, 20.92], [-2.85, 6.59, 20.92], [-2.85, 4.94, 21.88], [-1.43, 7.41, 21.88], [-1.43, 5.76, 22.84], [-5.71, 3.29, 22.84], [-1.43, 5.76, 24.94], [-5.71, 3.29, 24.94], [-1.44, 5.76, 27.04], [-5.72, 3.31, 27.05], [-2.85, 4.94, 28.0], [-4.28, 2.48, 27.96], [-4.28, 4.1, 28.96], [-2.81, 6.62, 28.98], [-5.03, 3.04, 30.87], [1.43, 5.61, 7.0], [1.43, 4.15, 8.73], [-0.0, 1.62, 8.68], [-0.0, 0.0, 9.68], [1.43, 2.48, 9.63], [-7.13, 5.78, 10.6], [-0.0, 3.28, 10.59], [-7.13, 5.76, 12.7], [-0.0, 3.29, 12.7], [-7.13, 5.76, 14.8], [-0.0, 3.29, 14.8], [0.0, 0.0, 15.76], [-7.13, 7.41, 15.76], [1.43, 4.12, 16.72], [-0.0, 1.65, 16.72], [1.43, 4.12, 18.82], [-0.0, 1.65, 18.82], [1.43, 4.12, 20.92], [-0.0, 1.65, 20.92], [0.0, 0.0, 21.88], [-7.13, 7.41, 21.88], [-7.13, 5.76, 22.84], [-0.0, 3.29, 22.84], [-7.13, 5.76, 24.94], [-0.0, 3.29, 24.94], [-7.12, 5.77, 27.05], [0.01, 3.3, 27.02], [0.0, 0.0, 27.98], [-7.13, 7.42, 27.97], [1.42, 4.17, 28.94], [-0.03, 1.65, 28.91], [-0.88, 0.65, 30.82], [-1.42, 5.61, 7.0], [-1.43, 4.15, 8.73], [-0.0, 6.56, 8.68], [-0.0, 4.94, 9.68], [-1.43, 2.48, 9.63], [-1.43, 0.84, 10.6], [-2.85, 3.28, 10.59], [-1.43, 0.82, 12.7], [-2.85, 3.29, 12.7], [-1.43, 0.82, 14.8], [-2.85, 3.29, 14.8], [-0.0, 4.94, 15.76], [-1.43, 2.47, 15.76], [-1.43, 4.12, 16.72], [-0.0, 6.59, 16.72], [-1.43, 4.12, 18.82], [-0.0, 6.59, 18.82], [-1.43, 4.12, 20.92], [-0.0, 6.59, 20.92], [-0.0, 4.94, 21.88], [-1.43, 2.47, 21.88], [-1.43, 0.82, 22.84], [-2.85, 3.29, 22.84], [-1.43, 0.82, 24.94], [-2.85, 3.29, 24.94], [1.42, 5.74, 27.02], [-2.87, 3.32, 27.02], [-0.0, 4.94, 27.97], [-1.43, 2.47, 27.93], [-1.45, 4.06, 28.92], [-2.83, 1.66, 28.92], [-2.34, 2.91, 30.83], [1.33, 2.58, 50.6], [2.19, 4.08, 48.64], [-6.32, 5.83, 48.73], [0.31, 0.82, 47.58], [0.32, 4.13, 47.44], [1.24, 2.45, 46.26], [1.28, 5.8, 46.31], [-6.34, 5.77, 44.2], [2.21, 4.12, 44.2], [-5.39, 7.42, 42.09], [0.31, 0.83, 42.09], [1.26, 5.77, 40.88], [1.26, 2.48, 40.88], [-0.64, 2.48, 39.68], [2.21, 4.13, 39.68], [0.31, 0.83, 37.57], [-5.39, 7.42, 37.57], [1.25, 2.45, 35.42], [-4.44, 9.09, 35.45], [2.21, 4.13, 34.25], [-0.65, 2.48, 34.18], [0.3, 0.8, 32.95], [0.31, 4.14, 33.14], [1.35, 2.59, 31.04], [-1.53, 4.23, 50.6], [-0.67, 5.73, 48.64], [-0.61, 2.53, 48.73], [-2.55, 2.47, 47.58], [-2.54, 5.78, 47.44], [-1.61, 4.1, 46.26], [-1.57, 7.45, 46.31], [-0.64, 2.48, 44.2], [-0.64, 5.77, 44.2], [0.31, 4.12, 42.09], [-2.54, 2.48, 42.09], [-1.59, 7.42, 40.88], [-1.59, 4.12, 40.88], [-3.49, 4.13, 39.68], [-0.64, 5.77, 39.68], [-2.54, 2.48, 37.57], [0.31, 4.12, 37.57], [-1.61, 4.09, 35.43], [1.28, 5.79, 35.46], [-0.64, 5.77, 34.32], [-3.49, 4.12, 34.18], [-2.56, 2.45, 32.97], [-2.54, 5.79, 33.16], [-0.95, 5.3, 31.07], [-4.38, 5.87, 50.6], [-3.52, 7.38, 48.64], [-3.46, 4.18, 48.73], [-5.4, 4.12, 47.58], [-5.39, 7.43, 47.44], [-4.46, 5.75, 46.26], [-4.43, 9.1, 46.31], [-3.49, 4.12, 44.2], [-3.49, 7.42, 44.2], [-2.54, 5.77, 42.09], [-5.39, 4.12, 42.09], [-4.44, 9.07, 40.88], [-4.44, 5.77, 40.88], [-6.35, 5.77, 39.68], [-3.49, 7.42, 39.68], [-5.39, 4.12, 37.57], [-2.54, 5.77, 37.57], [-4.47, 5.75, 35.42], [-1.58, 7.45, 35.47], [-3.49, 7.42, 34.26], [-6.35, 5.77, 34.23], [-5.42, 4.11, 32.96], [-5.38, 7.44, 33.09], [-4.36, 5.89, 31.01]], "relaxed_positions_A": [[-7.12, 5.61, 7.0], [-7.13, 4.15, 8.73], [-5.71, 6.56, 8.68], [-5.71, 4.94, 9.68], [-4.28, 7.42, 9.63], [-4.28, 5.78, 10.6], [-5.71, 8.22, 10.59], [-4.28, 5.76, 12.7], [-5.71, 8.24, 12.7], [-4.28, 5.76, 14.8], [-5.71, 8.24, 14.8], [-5.71, 4.94, 15.76], [-4.28, 7.41, 15.76], [-4.28, 9.06, 16.72], [-5.71, 6.59, 16.72], [-4.28, 9.06, 18.82], [-5.71, 6.59, 18.82], [-4.28, 9.06, 20.92], [-5.71, 6.59, 20.92], [-5.71, 4.94, 21.88], [-4.28, 7.41, 21.88], [-4.28, 5.76, 22.84], [-5.71, 8.24, 22.84], [-4.28, 5.76, 24.94], [-5.71, 8.24, 24.94], [-4.28, 5.78, 27.07], [-5.7, 8.24, 27.05], [-5.71, 4.96, 28.03], [-4.28, 7.42, 28.03], [-7.14, 4.13, 29.03], [-5.73, 6.61, 28.96], [-4.43, 9.12, 31.31], [-4.27, 5.61, 7.0], [-4.28, 4.15, 8.73], [-2.85, 6.56, 8.68], [-2.85, 4.94, 9.68], [-4.28, 2.48, 9.63], [-1.43, 5.78, 10.6], [-2.85, 8.22, 10.59], [-1.43, 5.76, 12.7], [-5.71, 3.29, 12.7], [-1.43, 5.76, 14.8], [-5.71, 3.29, 14.8], [-2.85, 4.94, 15.76], [-1.43, 7.41, 15.76], [-4.28, 4.12, 16.72], [-2.85, 6.59, 16.72], [-4.28, 4.12, 18.82], [-2.85, 6.59, 18.82], [-4.28, 4.12, 20.92], [-2.85, 6.59, 20.92], [-2.85, 4.94, 21.88], [-1.43, 7.41, 21.88], [-1.43, 5.76, 22.84], [-5.71, 3.29, 22.84], [-1.43, 5.76, 24.94], [-5.71, 3.29, 24.94], [-1.44, 5.76, 27.04], [-5.72, 3.31, 27.06], [-2.85, 4.94, 28.01], [-4.28, 2.48, 27.97], [-4.28, 4.09, 28.97], [-2.81, 6.63, 29.0], [-4.98, 3.06, 30.89], [1.43, 5.61, 7.0], [1.43, 4.15, 8.73], [-0.0, 1.62, 8.68], [-0.0, 0.0, 9.68], [1.43, 2.48, 9.63], [-7.13, 5.78, 10.6], [-0.0, 3.28, 10.59], [-7.13, 5.76, 12.7], [0.0, 3.29, 12.7], [-7.13, 5.76, 14.8], [0.0, 3.29, 14.8], [0.0, 0.0, 15.76], [-7.13, 7.41, 15.76], [1.43, 4.12, 16.72], [0.0, 1.65, 16.72], [1.43, 4.12, 18.82], [0.0, 1.65, 18.82], [1.43, 4.12, 20.92], [0.0, 1.65, 20.92], [0.0, 0.0, 21.88], [-7.13, 7.41, 21.88], [-7.13, 5.76, 22.84], [0.0, 3.29, 22.84], [-7.13, 5.76, 24.94], [0.0, 3.29, 24.94], [-7.12, 5.77, 27.05], [0.01, 3.31, 27.03], [-0.0, 0.01, 27.99], [-7.13, 7.42, 27.99], [1.42, 4.18, 28.97], [-0.04, 1.65, 28.93], [-0.87, 0.64, 30.84], [-1.42, 5.61, 7.0], [-1.43, 4.15, 8.73], [-0.0, 6.56, 8.68], [-0.0, 4.94, 9.68], [-1.43, 2.48, 9.63], [-1.43, 0.84, 10.6], [-2.85, 3.28, 10.59], [-1.43, 0.82, 12.7], [-2.85, 3.29, 12.7], [-1.43, 0.82, 14.8], [-2.85, 3.29, 14.8], [0.0, 4.94, 15.76], [-1.43, 2.47, 15.76], [-1.43, 4.12, 16.72], [0.0, 6.59, 16.72], [-1.43, 4.12, 18.82], [0.0, 6.59, 18.82], [-1.43, 4.12, 20.92], [0.0, 6.59, 20.92], [0.0, 4.94, 21.88], [-1.43, 2.47, 21.88], [-1.43, 0.82, 22.84], [-2.85, 3.29, 22.84], [-1.43, 0.82, 24.94], [-2.85, 3.29, 24.94], [1.42, 5.75, 27.02], [-2.87, 3.32, 27.02], [-0.0, 4.94, 27.99], [-1.43, 2.47, 27.94], [-1.46, 4.05, 28.95], [-2.83, 1.68, 28.93], [-2.28, 2.93, 30.85], [1.32, 2.56, 50.61], [2.18, 4.06, 48.65], [-6.32, 5.81, 48.74], [0.3, 0.8, 47.59], [0.31, 4.11, 47.45], [1.24, 2.43, 46.27], [1.27, 5.78, 46.32], [-6.35, 5.75, 44.21], [2.21, 4.11, 44.21], [-5.4, 7.4, 42.1], [0.31, 0.81, 42.1], [1.26, 5.75, 40.89], [1.26, 2.46, 40.89], [-0.65, 2.46, 39.69], [2.21, 4.11, 39.69], [0.31, 0.81, 37.58], [-5.4, 7.4, 37.58], [1.24, 2.43, 35.41], [-4.44, 9.08, 35.46], [2.2, 4.11, 34.27], [-0.65, 2.46, 34.18], [0.3, 0.78, 32.96], [0.31, 4.12, 33.14], [1.35, 2.58, 31.06], [-1.53, 4.21, 50.61], [-0.67, 5.71, 48.65], [-0.62, 2.51, 48.74], [-2.55, 2.45, 47.59], [-2.54, 5.76, 47.45], [-1.61, 4.08, 46.27], [-1.58, 7.43, 46.32], [-0.64, 2.46, 44.21], [-0.64, 5.75, 44.21], [0.31, 4.11, 42.1], [-2.55, 2.46, 42.1], [-1.6, 7.4, 40.89], [-1.6, 4.11, 40.89], [-3.5, 4.11, 39.69], [-0.65, 5.75, 39.69], [-2.55, 2.46, 37.58], [0.31, 4.11, 37.58], [-1.61, 4.07, 35.42], [1.28, 5.78, 35.47], [-0.65, 5.75, 34.33], [-3.5, 4.1, 34.2], [-2.57, 2.43, 32.97], [-2.54, 5.77, 33.16], [-0.93, 5.35, 31.09], [-4.39, 5.85, 50.61], [-3.52, 7.36, 48.65], [-3.47, 4.16, 48.74], [-5.4, 4.1, 47.59], [-5.4, 7.41, 47.45], [-4.47, 5.73, 46.27], [-4.43, 9.08, 46.32], [-3.5, 4.11, 44.21], [-3.5, 7.4, 44.21], [-2.55, 5.75, 42.1], [-5.4, 4.11, 42.1], [-4.45, 9.05, 40.89], [-4.45, 5.75, 40.89], [-6.35, 5.75, 39.69], [-3.5, 7.4, 39.69], [-5.4, 4.11, 37.58], [-2.55, 5.75, 37.58], [-4.47, 5.73, 35.43], [-1.58, 7.43, 35.48], [-3.49, 7.4, 34.28], [-6.35, 5.75, 34.24], [-5.41, 4.08, 32.97], [-5.38, 7.42, 33.1], [-4.34, 5.9, 31.03]], "largest_force_eV_per_A": 0.011}, "notes_on_the_results": {"warnings": ["Alone, the slab of AgCoO₂ has states deep in its gap, as a face that isn't fully reconstructed does. Its bare levels, the dipole and the work may therefore be far from a real surface's, and so may the line-up where the crystals hardly bond.", "The slab of RbDyO₂ carries a field, by which its levels are put 1.02 eV lower at the interface than in its middle. The values are less sure for that.", "In the slab of RbDyO₂, the elements' potentials have shifted from the bulk's by amounts that differ by 0.58 eV, and their mean places its edges.", "Alone, the slab of RbDyO₂ has states deep in its gap, as a face that isn't fully reconstructed does. Its bare levels, the dipole and the work may therefore be far from a real surface's, and so may the line-up where the crystals hardly bond.", "The joined cell has rearranged, moving an atom of Ag in AgCoO₂ by 2.9 Å and an atom of Rb in RbDyO₂ by 1.4 Å, and another search could end elsewhere.", "Alone, the slab of AgCoO₂ has rearranged, moving an atom of Ag by 1.7 Å. Its bare levels are that slab's, and the work is measured against it.", "Alone, the slab of RbDyO₂ has rearranged, moving an atom of Rb by 2.1 Å. Its bare levels are that slab's, and the work is measured against it."]}, "run_times": ["structure search with the learned potential PET-MAD and D3 (200 atoms): 931 s on 16 vCPUs (AMD EPYC).", "r²SCAN+rVV10 potentials and edges of a bulk crystal in our DFT code, 2 runs (4 to 8 atoms): 4 to 6 s each on 16 vCPUs (AMD EPYC).", "HSE06 band edges of a bulk crystal in our DFT code (8 atoms): 9 s on 16 vCPUs (AMD EPYC).", "HSE06 band edges of a bulk crystal in our DFT code (4 atoms): 16 s on 16 vCPUs (AMD EPYC).", "r²SCAN+rVV10 relaxation of a slab in our DFT code, 2 runs (72 to 200 atoms): 555 to 19,180 s each on 16 vCPUs (Intel Xeon).", "r²SCAN+rVV10 single point of a slab in our DFT code, 2 runs (72 to 200 atoms): 87 to 4,053 s each on 16 vCPUs (AMD EPYC).", "r²SCAN+rVV10 relaxation of a slab in our DFT code (128 atoms): 381 s on 16 vCPUs (AMD EPYC).", "r²SCAN+rVV10 single point of a slab in our DFT code (128 atoms): 131 s on 16 vCPUs (Intel Xeon)."]}